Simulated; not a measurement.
{"formula": "BaPt4Al6", "space_group": "P-6m2", "property": "plasma frequency and Fermi velocity", "method": {"name": "r²SCAN", "program": "The DFT code and BoltzTraP2 26.3.1", "known_error": "In our tests on 28 metals, its plasma frequencies missed the measured ones by 13% in the median and were mostly too high, most of all in the magnets Fe and FeSn, at 1.7 and 2.6 times the measured."}, "notes": ["BoltzTraP2 interpolated the bands from 108 irreducible k-points. The sums over the Fermi surface are at 300 K, without spin–orbit coupling. The plasma frequency is Drude's, unscreened. All electrons are taken to have one mean free path λ, which isn't calculated. Correlations that make electrons heavier are left out."], "structure": {"cell": {"a": 7.352, "c": 4.124}, "sites": [["Ba", "1a", 0, 0, 0], ["Pt", "1c", "1/3", "2/3", 0], ["Pt", "3k", 0.7948, 0.2052, 0.5], ["Al", "3j", 0.5336, 0.4664, 0], ["Al", "3k", 0.2042, 0.7958, 0.5]], "relaxed_in": "r²SCAN", "starting_structure": "a guess, made by putting other elements into a known structure and scaling its cell"}, "values": {"plasma_frequency_eV": 4.52, "rms_fermi_velocity_1e5_m_per_s": 6.29, "resistivity_times_mean_free_path_1e-16_ohm_m2": 16.7, "lowest_plasma_frequency_eV": 3.1, "highest_plasma_frequency_eV": 6.47, "resistivity_times_mean_free_path_along_best_axis_1e-16_ohm_m2": 8.83, "resistivity_times_mean_free_path_along_worst_axis_1e-16_ohm_m2": 29.9}, "ground_state": {"method": "r²SCAN", "program": "dft", "energy_above_hull_meV_per_atom": 47, "magnetic_order": "none"}, "notes_on_the_results": {"notes": ["The plasma frequency is 3.10 eV in the ab plane and 6.47 along c, with a root mean square of 4.52. On their own k-mesh, these sums have 0.35 states per eV and atom at the Fermi level.", "The resistivity times λ is 29.9 × 10⁻¹⁶ Ω m² in the ab plane and 8.83 along c, with a harmonic mean of 16.7."]}, "run_times": {"this_property": ["r²SCAN single point with band energies (11 atoms, 270 k-points, bands at 48 k-points): 28 s on 4 vCPUs (AMD EPYC).", "r²SCAN single point with band energies, 2 runs (11 atoms, 270 k-points): 17 s (bands at 108 k-points) and 20 s (bands at 320 k-points) on 16 vCPUs (AMD EPYC).", "BoltzTraP2, band interpolation and Boltzmann transport, 2 runs (11 atoms, 6 bands): 6 s (48 irreducible k-points) and 7 s (108 irreducible k-points) on 4 vCPUs (AMD EPYC).", "Together these used 13 vCPU-minutes."]}}